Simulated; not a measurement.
{"material": "P6₃/mmc Hf(10-10) on P3₁21 Se(10-10)", "family": "metals on semiconductors and insulators", "design": {"substrate": "Se", "film": "Hf", "fit": 1}, "method": "One abrupt interface between two stoichiometric slabs in vacuum, at 0 K, with the film strained to the substrate. Indices are on the axes of each space group's standard setting. Each crystal was relaxed beforehand in r²SCAN+rVV10 in VASP. The learned potential PET-MAD ranked its faces and endings, and with D3 chose the arrangement, and but for magnetic metals and some other magnets set the film's thinning and inner displacements and each slab's far face, which DFT holds as they are. r²SCAN+rVV10 in our DFT code (PAW, 480 eV, dipole correction) relaxed up to 6 Å on each side of the interface, and the same atoms of each slab alone, for up to three pairs of endings. The values are those of the pair with the highest work of separation less the cost of its two cuts, which is the potential's less what the bare slabs gain in DFT. Band edges are those of the unstrained bulk crystals in HSE06, plus any spin–orbit shift from r²SCAN in VASP, lined up by the atoms' potentials in each slab's middle, and followed to the interface along any field there.", "check_against_measurements": {"summary": "The barriers were compared with published measurements on 249 pairs, whatever face was measured and with a pair's two barriers related by its measured gap, and were 0.45 eV off for electrons and 0.53 for holes (root mean square), with the largest misses on wide gaps. Their differences between two substrates under one metal beat predicting none, though for electrons only narrowly without the gaps of over 5 eV, but those between two metals on one substrate didn't: they were 0.44 eV off against 0.38, though 70% of those measured at 0.2 eV or more had the right sign. The works were compared with those of 62 pairs, mostly from liquid drops on ceramics or glass and then raised by 28% (the median by which the solid metals' calculated surface energies exceed their liquids' measured surface tensions), and were 0.76 J/m² too high on average, most of all on nitrides, SiC and diamond, and their differences were worse than predicting none (1.04 against 0.54 J/m²). The dipole is unchecked. Where two metals' barriers were calculated to differ by 0.65 eV or more, the measured difference was typically a third of that, so a ranking of metals is the calculation's, and may not hold in real contacts. The 25 electron barriers that were calculated at 0.6 eV or less, with 1.5 eV or more for holes, were 0.5 eV too low on average. About a fifth of the library was added after this comparison: most of its magnets, ordered alloys and semimetals, every crystal of over 24 atoms, and those with Pr, Nd or a noble gas. Eleven electron barriers with those metals, seven of them Cr's, were then 0.77 eV off, or 0.43 without Cr on BN, which was 2.2 eV too low. Three more were stopped unfinished.", "properties": {"electron barrier": {"bar": "missed, with an error in a change of substrate of 0.63 eV, against a bar of 0.40 and 1.31 for predicting no change", "least_change_taken_as_resolved": "0.65 eV"}, "hole barrier": {"bar": "missed, with an error in a change of substrate of 0.80 eV, against a bar of 0.40 and 1.71 for predicting no change", "least_change_taken_as_resolved": "0.8 eV"}}, "failed": {"a barrier's change between two metals on one substrate": "an error of 0.44 eV, against a bar of 0.40 and 0.38 for predicting no change", "work of separation": "an error in a change of 1.04 J/m², against a bar of 0.45 and 0.54 for predicting no change"}}, "known_limit": "Against measurements of liquid metals on crystals with a gap, this method's works of separation did worse than predicting no change. They are those of ideal, clean faces, and can be many times the measured ones, above all on diamond, SiC and nitrides.", "warnings": ["Nothing tests how far the two crystals would react in time, or whether this interface could be grown. Other faces, endings or oxygen contents can give very different values."], "caution": "Some of these results are doubtful; see the notes after them.", "substrate": {"formula": "Se", "space_group": "P3_121", "lattice_lengths_A": [4.312, 4.312, 5.031], "face": "(10-10)", "cells_in_the_ending": 1, "outer_planes_before_relaxing": "Se, Se at 0.9 Å, Se at 1.7 Å", "hse06_gap_eV": 1.57, "r2scan_rvv10_gap_without_spin_orbit_coupling_eV": 1.09, "spin_orbit_coupling_included": true, "bare_ionisation_energy_eV": 5.42, "bare_electron_affinity_eV": 3.85}, "film": {"formula": "Hf", "space_group": "P6_3/mmc", "lattice_lengths_A": [3.183, 3.183, 5.022], "face": "(10-10)", "cells_in_the_ending": 1, "outer_planes_before_relaxing": "Hf, Hf at 0.9 Å, Hf at 2.8 Å", "note": "The lattice lengths are the unstrained crystal's, and the bare levels the strained film's.", "bare_work_function_eV": 3.97}, "fit": "4 cells of Hf(10-10) on 3 of Se(10-10), with [0001] along [0001], in 65.1 Å² and 94 atoms; the film is strained by +1.6% and +0.2% in the plane and −0.5% along its normal", "values": {"electron_barrier_eV": 1.14, "hole_barrier_eV": 0.43, "work_of_separation_J_per_m2": 4.83, "shortest_distance_across_A": 2.52, "interface_dipole_eV": -1.02}, "standard_errors": {}, "definitions": {"electron_barrier_eV": "The substrate's conduction edge less the Fermi level.", "hole_barrier_eV": "The Fermi level less the substrate's valence edge.", "work_of_separation_J_per_m2": "The energy to part the interface into two relaxed slabs, with the film still strained.", "shortest_distance_across_A": "The shortest distance between an atom of the substrate and one of the film.", "interface_dipole_eV": "How far joining raises the film's levels against the substrate's, from where a common vacuum level puts them."}, "search": ["the learned potential PET-MAD, with D3's dispersion, relaxed 32 placings, and has a work of separation of 4.87 J/m² for this one", "Se ends, before relaxing and in one cell of its face, in Se, Se at 0.9 Å, Se at 1.7 Å", "Hf ends, before relaxing and in one cell of its face, in Hf, Hf at 0.9 Å, Hf at 2.8 Å"], "other_endings": [], "bonding": "shortest distance across 2.52 Å (Hf–Se, the film's atom first); contacts within 1.17 times their covalent radii and 0.7 Å of both atoms' shortest: Hf–Se 36.9 per nm² at 2.52–2.76 Å", "structure": {"cell_A": [[0.0, 5.031, 0.0], [-12.936, 0.0, 0.0], [0.0, 0.0, 48.0]], "symbols": "Se Se Se Se Se Se Se Se Se Se Se Se Se Se Se Se Se Se Se Se Se Se Se Se Se Se Se Se Se Se Se Se Se Se Se Se Se Se Se Se Se Se Se Se Se Se Se Se Se Se Se Se Se Se Hf Hf Hf Hf Hf Hf Hf Hf Hf Hf Hf Hf Hf Hf Hf Hf Hf Hf Hf Hf Hf Hf Hf Hf Hf Hf Hf Hf Hf Hf Hf Hf Hf Hf Hf Hf Hf Hf Hf Hf", "substrate_atoms": 54, "positions_from_the_learned_potential_A": [[-6.02, 4.93, 7.07], [-7.44, 1.6, 7.85], [-6.0, 3.26, 8.76], [-8.17, 5.02, 10.95], [-5.29, 1.68, 11.79], [-8.13, 3.35, 12.64], [-5.98, 0.0, 14.68], [-7.45, 1.68, 15.53], [-5.98, 3.35, 16.38], [-8.13, 0.0, 18.41], [-5.29, 1.68, 19.26], [-8.13, 3.35, 20.11], [-5.98, 0.0, 22.14], [-7.37, 1.69, 23.05], [-5.96, 3.38, 23.88], [-7.81, 0.42, 26.63], [-6.12, 2.96, 28.13], [-9.38, 2.96, 28.11], [-1.71, 4.93, 7.07], [-3.13, 1.6, 7.85], [-1.69, 3.26, 8.76], [-3.86, 5.02, 10.95], [-0.98, 1.68, 11.79], [-3.82, 3.35, 12.64], [-1.66, 0.0, 14.68], [-3.14, 1.68, 15.53], [-1.66, 3.35, 16.38], [-3.82, 0.0, 18.41], [-0.98, 1.68, 19.26], [-3.82, 3.35, 20.11], [-1.66, 0.0, 22.14], [-3.21, 1.63, 22.96], [-1.89, 3.38, 23.84], [-4.46, 0.44, 26.59], [-1.21, 0.76, 26.56], [-2.86, 2.96, 28.1], [-10.33, 4.93, 7.07], [-11.75, 1.6, 7.85], [-10.32, 3.26, 8.76], [-12.48, 5.02, 10.95], [-9.61, 1.68, 11.79], [-12.44, 3.35, 12.64], [-10.29, 0.0, 14.68], [-11.76, 1.68, 15.53], [-10.29, 3.35, 16.38], [-12.44, 0.0, 18.41], [-9.61, 1.68, 19.26], [-12.44, 3.35, 20.11], [-10.29, 0.0, 22.14], [-11.7, 1.68, 22.94], [-10.24, 3.33, 23.85], [-12.49, 4.37, 25.44], [-11.0, 0.82, 26.57], [-12.59, 3.14, 28.28], [-4.51, 3.0, 40.93], [-2.9, 0.48, 40.08], [-2.89, 3.0, 38.28], [-1.27, 0.48, 37.38], [-4.5, 3.0, 35.53], [-2.88, 0.48, 34.65], [-2.91, 3.0, 32.83], [-1.29, 0.51, 31.72], [-4.5, 2.97, 30.17], [-2.89, 0.44, 28.66], [-7.75, 3.0, 40.93], [-6.13, 0.48, 40.08], [-6.12, 3.0, 38.28], [-4.51, 0.48, 37.38], [-7.73, 3.0, 35.53], [-6.12, 0.48, 34.65], [-6.12, 2.99, 32.8], [-4.51, 0.46, 31.68], [-7.73, 2.96, 30.18], [-6.11, 0.44, 28.51], [-10.98, 3.0, 40.93], [-9.36, 0.48, 40.08], [-9.36, 3.0, 38.28], [-7.74, 0.48, 37.38], [-10.97, 3.0, 35.53], [-9.35, 0.48, 34.65], [-9.34, 3.0, 32.84], [-7.74, 0.46, 31.69], [-10.94, 3.03, 30.24], [-9.34, 0.44, 28.72], [-1.28, 3.0, 40.93], [-12.6, 0.48, 40.08], [-12.59, 3.0, 38.28], [-10.98, 0.48, 37.38], [-1.26, 3.0, 35.53], [-12.58, 0.48, 34.65], [-12.6, 3.01, 32.84], [-10.96, 0.51, 31.73], [-1.31, 3.03, 30.24], [-12.59, 0.62, 28.82]], "relaxed_positions_A": [[-6.02, 4.93, 7.07], [-7.44, 1.6, 7.85], [-6.0, 3.26, 8.76], [-8.17, 5.02, 10.95], [-5.29, 1.68, 11.79], [-8.13, 3.35, 12.64], [-5.98, 0.0, 14.68], [-7.45, 1.68, 15.53], [-5.98, 3.35, 16.38], [-8.13, 0.0, 18.41], [-5.29, 1.68, 19.26], [-8.13, 3.35, 20.11], [-5.98, 0.0, 22.14], [-7.4, 1.69, 23.03], [-5.97, 3.38, 23.88], [-7.83, 0.44, 26.61], [-6.14, 2.98, 28.13], [-9.36, 2.99, 28.1], [-1.71, 4.93, 7.07], [-3.13, 1.6, 7.85], [-1.69, 3.26, 8.76], [-3.86, 5.02, 10.95], [-0.98, 1.68, 11.79], [-3.82, 3.35, 12.64], [-1.66, 0.0, 14.68], [-3.14, 1.68, 15.53], [-1.66, 3.35, 16.38], [-3.82, 0.0, 18.41], [-0.98, 1.68, 19.26], [-3.82, 3.35, 20.11], [-1.66, 0.0, 22.14], [-3.22, 1.64, 22.92], [-1.88, 3.36, 23.84], [-4.47, 0.47, 26.56], [-1.26, 0.8, 26.53], [-2.9, 2.98, 28.09], [-10.33, 4.93, 7.07], [-11.75, 1.6, 7.85], [-10.32, 3.26, 8.76], [-12.48, 5.02, 10.95], [-9.61, 1.68, 11.79], [-12.44, 3.35, 12.64], [-10.29, 0.0, 14.68], [-11.76, 1.68, 15.53], [-10.29, 3.35, 16.38], [-12.44, 0.0, 18.41], [-9.61, 1.68, 19.26], [-12.44, 3.35, 20.11], [-10.29, 0.0, 22.14], [-11.73, 1.68, 22.97], [-10.25, 3.33, 23.85], [-12.5, 4.43, 25.52], [-10.96, 0.89, 26.56], [-12.61, 3.12, 28.25], [-4.53, 3.02, 40.91], [-2.91, 0.5, 40.06], [-2.9, 3.02, 38.26], [-1.29, 0.5, 37.36], [-4.51, 3.02, 35.51], [-2.9, 0.5, 34.63], [-2.92, 3.02, 32.8], [-1.29, 0.53, 31.74], [-4.51, 2.99, 30.18], [-2.91, 0.45, 28.66], [-7.76, 3.02, 40.91], [-6.15, 0.5, 40.06], [-6.14, 3.02, 38.26], [-4.52, 0.5, 37.36], [-7.75, 3.02, 35.51], [-6.13, 0.5, 34.63], [-6.13, 3.01, 32.77], [-4.52, 0.48, 31.69], [-7.75, 2.99, 30.19], [-6.14, 0.46, 28.48], [-11.0, 3.02, 40.91], [-9.38, 0.5, 40.06], [-9.37, 3.02, 38.26], [-7.76, 0.5, 37.36], [-10.98, 3.02, 35.51], [-9.36, 0.5, 34.63], [-9.34, 3.02, 32.8], [-7.74, 0.48, 31.7], [-10.96, 3.05, 30.2], [-9.35, 0.46, 28.76], [-1.3, 3.02, 40.91], [-12.61, 0.5, 40.06], [-12.61, 3.02, 38.26], [-10.99, 0.5, 37.36], [-1.28, 3.02, 35.51], [-12.6, 0.5, 34.63], [-12.6, 3.03, 32.8], [-10.98, 0.53, 31.74], [-1.32, 3.05, 30.2], [-12.6, 0.61, 28.77]], "largest_force_eV_per_A": 0.075}, "notes_on_the_results": {"warnings": ["The joined cell has rearranged, moving an atom of Se in Se by 2.1 Å, and another search could end elsewhere.", "The crystals have begun to react or mix, and the values include that. These atoms have lost at least half of their shortest bonds to their own crystal, and are bonded to the other: 7 Se of Se (from Se to Hf)."]}, "run_times": ["structure search with the learned potential PET-MAD and D3 (94 atoms): 134 s on 16 vCPUs (Intel Xeon).", "r²SCAN+rVV10 potentials and edges of a bulk crystal in our DFT code (3 atoms): 14 s on 16 vCPUs (Intel Xeon).", "HSE06 band edges of a bulk crystal in our DFT code (3 atoms): 12 s on 16 vCPUs (AMD EPYC).", "r²SCAN+rVV10 relaxation of a slab in our DFT code, 3 runs (40 to 94 atoms): 36 to 428 s each on 16 vCPUs (AMD EPYC, Intel Xeon).", "r²SCAN+rVV10 single point of a slab in our DFT code, 3 runs (40 to 94 atoms): 57 to 319 s each on 16 vCPUs (AMD EPYC)."]}